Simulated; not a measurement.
{"film": "amorphous In–Ga–Zn oxide (In:Ga:Zn = 3:1:2)", "defect": "two H in an oxygen vacancy", "series": "Pairs of H in oxygen vacancies in amorphous In–Ga–Zn oxide (In:Ga:Zn = 3:1:2), from site to site", "method": "Plane-wave PAW DFT in our DFT code, at the one k-point (¼, ¼, ¼) and at the film's own fixed lattice. r²SCAN found the structures, with the middle of a smooth cutoff at 330 eV in the searches and then at 540 eV. HSE06, DD-PBE0 and HISS are single points at those structures, at 510 eV. DD-PBE0 has 1/ε∞ = 0.26 of exact exchange, by the film's calculated ε∞, and HISS is a double range-separated hybrid. An even number of electrons was relaxed without spin, and then tested for a lower magnetic state in r²SCAN, but in the hybrids only at saddles with a narrow gap. \"HSE06, relaxed\" is no single point, but has each structure converged again in HSE06. At each charge DFT relaxed starting structures about the site, and for a full shell that stayed there a learned potential proposed more. The lowest form at the site was taken, which needn't be the lowest in the cell. Where hops were searched, it then settled, step by step, into any lower minimum that it reaches with its electrons kept, either over less than 0.2 eV or, if that minimum is no hop away, by a way no higher than its lowest hop. Values are for the settled form unless they say otherwise. At charge 0 only forms with both H on metals were searched, and others may lie lower. At +2, which was searched less widely, the pair is H₂, or one H on metal with a hydroxyl near it. A hop moves an O or H by over 1.5 Å to another site, or changes what an H is bonded to. It keeps any trapped electrons at every minimum and saddle on its way, and in r²SCAN has a barrier back of at least 0.15 eV. Its barrier is r²SCAN's highest saddle over the start, with no zero-point energy or correction for images. Where it has several, those within 0.1 eV of that one were tested too, and some lower ones, as where its prefactor is large. Its rate adds the waiting time over any of them that lengthens the wait by a quarter or more in some method. An untested one may still be the slowest. A rate is along that one way, and counts no time in any minimum but the start. A hop's end may fall further. A single hop may be undone, so these aren't the activation energies of diffusion. Climbing-image nudged elastic bands (NEBs) ran towards the likeliest neighbouring minima. A saddle was sought at each hump, and any that converged was relaxed down both sides, until saddles, or NEBs with no hump, joined the two ends, or a few rounds had run. The lowest hops found are given, with each sort of end in turn. Rates are from harmonic transition-state theory with quantum modes and no thermal expansion, times Skodje and Truhlar's tunnelling factor for a parabolic barrier. A prefactor is one saddle's rate divided by exp(−barrier/kT), so it includes the zero-point energy, which the barrier leaves out. Every method's rate has r²SCAN's prefactor, in which any other mode within 15 cm⁻¹ of zero counts as 15. The modes are the whole cell's, at the lower cutoff. Structures and charges are r²SCAN's. In, Ga and Zn count as bonded to O within 2.65, 2.35 and 2.5 Å, and to H within 2.45, 2.2 and 2.25. A bond to O is broken or made if it passes that by 0.15 Å on both sides. Coordinates are in Å from the O, the vacant site, the H or the middle of two H.", "film's_making": "The film is modelled by 7 cubic, periodic and stoichiometric cells of 168 atoms, with no surface and no hydrogen of their own. A learned potential cooled each from a melt, at 10 K/ps from 1,900 to 700 K, at no pressure. 1 more of this film's cells was dropped for beginning to crystallise. r²SCAN relaxed the cells to zero pressure, though a cube keeps a shear stress of about 1 GPa, and aged them: it put a vacancy (neutral, and +2) or a proton at each O, or a hydride beside each metal atom, relaxed, undid that and relaxed again, and kept any form that was over 0.04 eV lower with no O–O or metal–metal bond. A wider search can still find lower ones. A sputtered or ALD film isn't made so, and its structure may differ.", "known_errors": "At 34 sites r²SCAN's search was repeated with twice the effort and another seed. Of their 50 lowest barriers, 37 stayed within 0.05 eV. The rest moved by a median of 24%, and three several-fold, mostly as the defect began in another form. At the full cutoff and with opposite finite differences, 12 hops' r²SCAN prefactors moved by 0.08 of a decade (root mean square; 20%), but the harmonic approximation itself wasn't tested. Converged again in cells eight times as large, in r²SCAN at the lower cutoff, 61 barriers moved by 0.10 eV (root mean square; 12% of their mean), and most where the defect rearranges the film widely. Nine more had saddles whose filled level lay over r²SCAN's conduction edge or within 0.3 eV of it, and at least four of those ionised. Even with their electrons kept at the defect, the nine fell by 25% on average (17% in HSE06 at those structures), and two by over 75%. At the same structures, 31 r²SCAN barriers differed in VASP by 0.05 eV (root mean square; 6%). Against the RPA at the same structures, 36 barriers of defects with H were on average 12% lower in r²SCAN, and 7 to 8% in HSE06 and DD-PBE0, while HISS's scattered by 12%. For 24 of bare vacancies, the root mean square difference was 5% in HSE06 and DD-PBE0, 10% in r²SCAN and 14% in HISS.", "lab_check": "We found no measured barrier or rate that is known to be this defect's, so these values are unchecked. Models of films' anneals and transistors' drift that were built on like calculations have missed their tests against measurements.", "cell": {"atoms": "In36 Ga12 Zn24 O96", "side_Å": 12.89, "film's_density_g/cm³": 6.19}, "site": "cell 7, site 103 (In4), an O that was chosen at random, apart from its cell's others", "charges": [{"charge": "0", "start": {"vacant_O_site_in_the_perfect_film": {"its_metals_(and_how_many_O_each_has)": "In at 2.10 Å (6 O), In at 2.18 Å (6 O), In at 2.21 Å (6 O), In at 2.27 Å (6 O)", "Bader_charge_e": -1.28, "electron's_potential_energy_over_the_mean_at_O_eV": 0.14}, "hydrogen_is": "two H on metals", "hydrogen": [{"nearest_O_Å": 2.62, "its_metals": "In at 2.09 Å (5 O), In at 2.14 Å (5 O), In at 2.28 Å (5 O)", "other_H_Å": 3.046, "Bader_charge_e": -0.51}, {"nearest_O_Å": 2.506, "its_metals": "In at 1.79 Å (4 O), In at 2.10 Å (5 O)", "other_H_Å": 3.046, "Bader_charge_e": -0.43}]}, "search": "61 relaxations at neighbouring places, 15 NEBs and 25 saddles", "ionising": "It can give electrons to the conduction band, as it becomes one H on metal and a hydroxyl. In r²SCAN the lowest such way found has its top 0.57 eV over the start. That is only an upper bound, and has no rate, since the band lies well over its true edge at this k-point. That way is lower than any hop that was found at this charge, so in r²SCAN it would probably ionise first.", "hops": [{"hop": "H moves among the metals", "saddles_on_the_way": 1, "H_moves_Å": [0.19, 2.3], "film's_change": {"furthest_move": "O by 2.29 Å", "move_over_0.5_Å": "4 O, 1 In and 1 Zn", "bonds_broken": "3 In–O and 1 Zn–O", "bonds_made": "2 In–O and 1 Zn–O"}, "saddle": {"its_unstable_mode_moves_most": "H", "hydrogen": [{"nearest_O_Å": 2.578, "its_metals": "In at 1.97 Å (5 O), In at 2.13 Å (5 O), In at 2.33 Å (5 O)", "other_H_Å": 4.186, "Bader_charge_e": -0.51}, {"nearest_O_Å": 2.27, "its_metals": "In at 1.69 Å (3 O), In at 2.31 Å (5 O)", "other_H_Å": 4.186, "Bader_charge_e": -0.3}], "atoms_within_3.5_Å_of_the_moving_H_xyz": "H 0.00 0.00 0.00; In -1.43 0.16 -0.88; O 2.20 0.35 -0.43; In 1.22 1.92 0.42; O 0.41 -2.12 0.99; Zn 1.89 -1.51 -0.14; O 0.16 1.20 2.12; O 0.49 -1.98 -1.83; O -0.18 2.70 -0.92; O -2.58 1.43 0.28; In -0.82 -2.98 -0.41; O -2.40 -1.75 -1.04; In 1.33 -1.30 2.80; O -1.56 0.03 -3.00", "imaginary_wavenumber_cm⁻¹": 65}, "end": {"hydrogen_is": "two H on metals", "hydrogen": [{"nearest_O_Å": 2.584, "its_metals": "In at 1.96 Å (5 O), In at 2.16 Å (5 O), In at 2.44 Å (5 O)", "other_H_Å": 4.869, "Bader_charge_e": -0.51}, {"nearest_O_Å": 2.635, "its_metals": "In at 1.76 Å (4 O)", "other_H_Å": 4.869, "Bader_charge_e": -0.38}]}, "end_over_the_start_eV": {"r²SCAN": 0.2, "HSE06": 0.13, "DD-PBE0": 0.11, "HISS": -0.03, "HSE06, relaxed": 0.12}, "barrier_eV": {"r²SCAN": 0.6, "HSE06": 0.55, "DD-PBE0": 0.54, "HISS": 0.45}, "barrier's_range_across_methods": {"eV": 0.15, "percent_of_their_mean": 29}, "zero-point_change_eV": 0.04, "rates": {"100 °C": {"prefactor_THz": 0.73, "log10_of_the_rate_per_second": {"r²SCAN": 3.7, "HSE06": 4.5, "DD-PBE0": 4.6, "HISS": 5.8}, "range_in_decades": 2.1, "H's_rate_over_D's": 0.9}, "250 °C": {"prefactor_THz": 1.0, "log10_of_the_rate_per_second": {"r²SCAN": 6.2, "HSE06": 6.7, "DD-PBE0": 6.8, "HISS": 7.7}, "range_in_decades": 1.5, "H's_rate_over_D's": 0.9}, "400 °C": {"prefactor_THz": 1.2, "log10_of_the_rate_per_second": {"r²SCAN": 7.6, "HSE06": 8.0, "DD-PBE0": 8.0, "HISS": 8.7}, "range_in_decades": 1.2, "H's_rate_over_D's": 0.9}}, "notes": ["At the saddle, a run in relaxed HSE06 failed."]}, {"hop": "H moves among the metals", "saddles_on_the_way": 1, "H_moves_Å": [0.84, 2.79], "film's_change": {"furthest_move": "O by 1.56 Å", "move_over_0.5_Å": "3 O and 1 Zn", "bonds_broken": "1 In–O and 1 Zn–O"}, "saddle": {"its_unstable_mode_moves_most": "H", "hydrogen": [{"nearest_O_Å": 2.513, "its_metals": "In at 1.98 Å (5 O), In at 2.04 Å (5 O), In at 2.23 Å (5 O)", "other_H_Å": 2.338, "Bader_charge_e": -0.5}, {"nearest_O_Å": 2.466, "its_metals": "In at 1.80 Å (5 O), In at 2.40 Å (5 O)", "other_H_Å": 2.338, "Bader_charge_e": -0.41}], "atoms_within_3.5_Å_of_the_moving_H_xyz": "H 0.00 0.00 0.00; In -0.70 -1.23 -1.12; H 1.94 0.65 -1.12; In -1.76 0.28 1.60; O -2.41 0.22 -0.47; O -0.38 -2.29 1.05; O 1.48 0.41 2.06; O -0.43 2.36 -1.25; Zn 0.99 -1.47 2.22; O -0.80 2.51 1.53; In 0.86 1.40 -2.60; O 0.93 -2.49 -1.60; In 2.92 0.91 0.65; Ga -2.22 1.92 -1.16; O -0.64 -0.23 -3.16; Ga 0.34 3.25 0.15; O 3.13 -1.35 0.30; O -0.91 -0.84 3.25", "imaginary_wavenumber_cm⁻¹": 150}, "end": {"hydrogen_is": "two H on metals", "hydrogen": [{"nearest_O_Å": 2.468, "its_metals": "In at 1.85 Å (5 O), In at 1.94 Å (5 O)", "other_H_Å": 2.06, "Bader_charge_e": -0.46}, {"nearest_O_Å": 2.553, "its_metals": "In at 1.84 Å (5 O), In at 1.90 Å (4 O)", "other_H_Å": 2.06, "Bader_charge_e": -0.45}]}, "end_over_the_start_eV": {"r²SCAN": 0.24, "HSE06": 0.2, "DD-PBE0": 0.2, "HISS": 0.18, "HSE06, relaxed": 0.19}, "barrier_eV": {"r²SCAN": 0.73, "HSE06": 0.69, "DD-PBE0": 0.69, "HISS": 0.62, "HSE06, relaxed": 0.7}, "barrier's_range_across_methods": {"eV": 0.11, "percent_of_their_mean": 16}, "zero-point_change_eV": 0.03, "rates": {"100 °C": {"prefactor_THz": 0.78, "log10_of_the_rate_per_second": {"r²SCAN": 2.0, "HSE06": 2.6, "DD-PBE0": 2.6, "HISS": 3.5, "HSE06, relaxed": 2.4}, "range_in_decades": 1.5, "H's_rate_over_D's": 1.1}, "250 °C": {"prefactor_THz": 0.94, "log10_of_the_rate_per_second": {"r²SCAN": 4.9, "HSE06": 5.3, "DD-PBE0": 5.4, "HISS": 6.0, "HSE06, relaxed": 5.2}, "range_in_decades": 1.1, "H's_rate_over_D's": 1.1}, "400 °C": {"prefactor_THz": 1.0, "log10_of_the_rate_per_second": {"r²SCAN": 6.5, "HSE06": 6.8, "DD-PBE0": 6.9, "HISS": 7.4, "HSE06, relaxed": 6.7}, "range_in_decades": 0.8, "H's_rate_over_D's": 1.1}}}, {"hop": "from two H on metals to one H on metal and a hydroxyl", "saddles_on_the_way": 1, "H_moves_Å": [3.37, 0.05], "film's_change": {"furthest_move": "O by 0.80 Å", "move_over_0.5_Å": "1 O", "bonds_broken": "1 In–O"}, "saddle": {"its_unstable_mode_moves_most": "H", "hydrogen": [{"nearest_O_Å": 1.401, "next_O_Å": 2.73, "between_those_O_Å": 3.02, "nearest_O's_metals": "Ga at 1.85 Å (4 O), In at 2.11 Å (5 O), In at 2.36 Å (6 O)", "its_metals": "In at 1.89 Å (4 O), In at 2.21 Å (5 O)", "other_H_Å": 3.392, "Bader_charge_e": -0.04}, {"nearest_O_Å": 2.502, "its_metals": "In at 1.79 Å (4 O), In at 2.10 Å (5 O)", "other_H_Å": 3.392, "Bader_charge_e": -0.44}], "atoms_within_3.5_Å_of_the_moving_H_xyz": "H 0.00 0.00 0.00; O 0.45 -1.31 -0.18; In 0.38 1.79 0.46; In 0.50 -0.46 -2.11; Zn -1.38 -0.31 2.09; O -2.48 -1.03 0.49; Ga 1.23 -2.36 1.12; O -0.41 1.45 2.57; O 2.25 1.40 1.44; In -1.40 -2.77 -0.23; O -1.58 -1.61 -2.17; O 2.53 0.33 -1.82; H -2.72 1.55 1.30; O 1.56 2.87 -1.05; O -0.41 -3.04 1.60", "imaginary_wavenumber_cm⁻¹": 1127}, "end": {"hydrogen_is": "one H on metal and a hydroxyl", "hydrogen": [{"nearest_O_Å": 0.982, "next_O_Å": 1.85, "between_those_O_Å": 2.78, "nearest_O's_metals": "Ga at 1.84 Å (4 O), In at 2.25 Å (5 O)", "other_H_Å": 4.953, "Bader_charge_e": 0.61}, {"nearest_O_Å": 2.509, "its_metals": "In at 1.78 Å (4 O), In at 2.09 Å (5 O)", "other_H_Å": 4.953, "Bader_charge_e": -0.44}], "trapped_electrons": {"of_the_highest_filled_level": "In with 4 O has 21% (and gains 0.73 e), In with 5 O has 13% (and gains 0.37 e)", "closest_of_those_metals": "In–In at 3.01 Å, against 3.19 in the perfect film"}}, "end_over_the_start_eV": {"r²SCAN": 0.3, "HSE06": 0.24, "DD-PBE0": 0.26, "HISS": 0.43, "HSE06, relaxed": 0.24}, "barrier_eV": {"r²SCAN": 1.37, "HSE06": 1.37, "DD-PBE0": 1.38, "HISS": 1.5, "HSE06, relaxed": 1.37}, "barrier's_range_across_methods": {"eV": 0.14, "percent_of_their_mean": 10}, "zero-point_change_eV": -0.01, "rates": {"100 °C": {"prefactor_THz": 9.7, "log10_of_the_rate_per_second": {"r²SCAN": -5.5, "HSE06": -5.5, "DD-PBE0": -5.7, "HISS": -7.3, "HSE06, relaxed": -5.5}, "range_in_decades": 1.9, "H's_rate_over_D's": 2.4}, "250 °C": {"prefactor_THz": 5.7, "log10_of_the_rate_per_second": {"r²SCAN": -0.4, "HSE06": -0.4, "DD-PBE0": -0.6, "HISS": -1.7, "HSE06, relaxed": -0.4}, "range_in_decades": 1.3, "H's_rate_over_D's": 1.7}, "400 °C": {"prefactor_THz": 4.7, "log10_of_the_rate_per_second": {"r²SCAN": 2.5, "HSE06": 2.4, "DD-PBE0": 2.3, "HISS": 1.4, "HSE06, relaxed": 2.4}, "range_in_decades": 1.0, "H's_rate_over_D's": 1.6}}}]}], "note_on_the_runs": "A run of rough relaxations has up to four, with the time of all and the steps of the longest.", "run_times": ["rough r²SCAN relaxations of a search, in our DFT code, 16 runs (169 atoms): 224 to 806 s each on 8 vCPUs (AMD EPYC, Intel Xeon).", "rough r²SCAN bands, with their saddles and descents, in our DFT code, 15 runs (169 atoms): 355 to 4,247 s each on 8 vCPUs (AMD EPYC, Intel Xeon).", "r²SCAN saddle search and single point, in our DFT code, 4 runs (169 atoms): 248 to 361 s each on 8 vCPUs (AMD EPYC).", "single points in HSE06, DD-PBE0, HISS, with the search for lower states, in our DFT code, 6 runs (169 atoms): 39 to 71 s each on one H200.", "r²SCAN relaxation and single point, in our DFT code, 3 runs (169 atoms): 154 to 259 s each on 8 vCPUs (AMD EPYC, Intel Xeon).", "HSE06 relaxation and single point, in our DFT code, 2 runs (169 atoms): 23 to 33 s each on one H200.", "the whole cell's rough r²SCAN force constants, by finite differences, in our DFT code, 4 runs (169 atoms): 171 to 209 s each on one H200.", "HSE06 saddle search and single point, in our DFT code, 2 runs (169 atoms): 28 to 31 s each on one H200.", "HSE06 relaxation and single point, in our DFT code (169 atoms): 25 s on one H100."]}